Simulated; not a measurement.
{"material": "F-43m InP(110) on I-42d AgInSe₂(110)", "family": "junctions of semiconductors and insulators", "design": {"substrate": "AgInSe2", "film": "InP", "fit": 1}, "method": "One abrupt interface between two stoichiometric slabs in vacuum, at 0 K, with the film strained to the substrate. Indices are on the axes of each space group's standard setting. Each crystal was relaxed beforehand in r²SCAN+rVV10 in VASP. The learned potential PET-MAD ranked its faces and endings, and with D3 chose the arrangement, and but for magnetic metals and some other magnets set the film's thinning and inner displacements and each slab's far face, which DFT holds as they are. r²SCAN+rVV10 in our DFT code (PAW, 480 eV, dipole correction) relaxed up to 6 Å on each side of the interface, and the same atoms of each slab alone, for up to three pairs of endings. The values are those of the pair with the highest work of separation less the cost of its two cuts, which is the potential's less what the bare slabs gain in DFT. Band edges are those of the unstrained bulk crystals in HSE06, plus any spin–orbit shift from r²SCAN in VASP, lined up by the atoms' potentials in each slab's middle, and followed to the interface along any field there.", "check_against_measurements": {"summary": "The valence offsets were compared with published measurements on 103 pairs, whatever face was measured, and the conduction offsets on 40, many of them derived from measured gaps. They were 0.91 and 0.93 eV off (root mean square). Half of the valence offsets were within 0.38 eV, but 19 missed by over 1 eV, and the worst by 3.9 eV. Sorted afterwards, those with a face that is said to be made neutral by a partly filled plane, or with a warning of a field, did no better than predicting no change, and those with a gap of over 6 eV were about 1.2 eV off. The work and the dipole are unchecked. About a fifth of the library was added after this comparison: most of its magnets, ordered alloys and semimetals, every crystal of over 24 atoms, and those with Pr, Nd or a noble gas.", "properties": {"valence offset": {"bar": "missed, with a mean error in a change of 0.92 eV, against a bar of 0.35 and 1.76 for predicting no change", "least_change_taken_as_resolved": "0.95 eV"}, "conduction offset": {"bar": "missed, with a mean error in a change of 0.70 eV, against a bar of 0.35 and 1.42 for predicting no change", "least_change_taken_as_resolved": "0.95 eV"}}}, "known_limit": "Our DFT code often warns that a k-mesh, which is shifted off Γ, lacks the crystal's symmetry. For 107 bulk crystals with that warning, the HSE06 gaps were within 0.1 eV of VASP's. Its effect on the slabs is untested.", "warnings": ["Nothing tests how far the two crystals would react in time, or whether this interface could be grown. Other faces, endings or oxygen contents can give very different values."], "substrate": {"formula": "AgInSe2", "space_group": "I-42d", "lattice_lengths_A": [6.128, 6.128, 11.779], "face": "(110)", "cells_in_the_ending": 1, "outer_planes_before_relaxing": "AgInSe₂, AgInSe₂ at 2.2 Å", "on_the_relaxed_bare_face": "each element's outermost atom lies at a depth of 0.0 Å for Se, 1.1 Å for In and 1.2 Å for Ag", "hse06_gap_eV": 0.88, "r2scan_rvv10_gap_without_spin_orbit_coupling_eV": 0.36, "spin_orbit_coupling_included": true, "bare_ionisation_energy_eV": 5.92, "bare_electron_affinity_eV": 5.03}, "film": {"formula": "InP", "space_group": "F-43m", "lattice_lengths_A": [5.886, 5.886, 5.886], "face": "(110)", "cells_in_the_ending": 1, "outer_planes_before_relaxing": "InP, InP at 2.1 Å", "on_the_relaxed_bare_face": "each element's outermost atom lies at a depth of 0.0 Å for P and 0.6 Å for In", "note": "The lattice lengths are the unstrained crystal's, and the bare levels the strained film's.", "hse06_gap_eV": 1.38, "r2scan_rvv10_gap_without_spin_orbit_coupling_eV": 1.06, "spin_orbit_coupling_included": true, "bare_ionisation_energy_eV": 5.65, "bare_electron_affinity_eV": 4.27}, "fit": "2 cells of InP(110) on 1 of AgInSe₂(110), with [1-12] along [1-11], in 51.0 Å² and 88 atoms; the film is strained by +4.1% and +0.1% in the plane and −0.9% along its normal", "values": {"valence_offset_eV": -0.01, "conduction_offset_eV": 0.49, "work_of_separation_J_per_m2": 1.26, "shortest_distance_across_A": 2.41, "interface_dipole_eV": -0.27, "alignment": "between types I and II, as the two valence edges are nearly level"}, "standard_errors": {}, "definitions": {"valence_offset_eV": "The film's valence edge less the substrate's.", "conduction_offset_eV": "The film's conduction edge less the substrate's.", "work_of_separation_J_per_m2": "The energy to part the interface into two relaxed slabs, with the film still strained.", "shortest_distance_across_A": "The shortest distance between an atom of the substrate and one of the film.", "interface_dipole_eV": "How far joining raises the film's levels against the substrate's, from where a common vacuum level puts them."}, "search": ["the learned potential PET-MAD, with D3's dispersion, relaxed 32 placings, and has a work of separation of 1.26 J/m² for this one", "AgInSe₂ ends, before relaxing and in one cell of its face, in AgInSe₂, AgInSe₂ at 2.2 Å", "InP ends, before relaxing and in one cell of its face, in InP, InP at 2.1 Å"], "other_endings": [], "bonding": "shortest distance across 2.41 Å (P–Ag, the film's atom first); contacts within 1.17 times their covalent radii and 0.7 Å of both atoms' shortest: P–Ag 2.0 per nm² at 2.41 Å, P–In 2.0 per nm² at 2.53 Å, In–Se 3.9 per nm² at 2.63–2.71 Å", "structure": {"cell_A": [[7.312, 0.0, 0.0], [-2.176, 6.981, 0.0], [0.0, 0.0, 60.48]], "symbols": "Se Ag In Se Se Ag In Se Se Ag In Se Se Ag In Se Se Ag In Se Se Ag In Se Se Ag In Se Se Ag In Se Se Ag In Se Se Ag In Se Se Ag In Se In P In P In P In P In P In P In P In P In P In P In P In P In P In P In P In P In P In P In P In P In P In P", "substrate_atoms": 44, "positions_from_the_learned_potential_A": [[2.7, 6.18, 7.73], [2.33, 3.94, 8.9], [6.84, 0.23, 8.86], [0.02, 2.69, 8.28], [-0.86, 6.19, 10.4], [1.83, 6.79, 10.11], [-1.11, 3.61, 10.41], [3.83, 2.53, 10.49], [0.09, 2.65, 12.53], [7.29, 0.0, 12.56], [2.56, 3.46, 12.55], [2.64, 6.07, 12.55], [3.74, 2.6, 14.7], [6.22, 3.49, 14.72], [3.66, 0.0, 14.72], [-0.98, 6.13, 14.74], [2.68, 6.13, 16.86], [2.57, 3.49, 16.89], [7.31, 0.0, 16.89], [0.08, 2.6, 16.91], [-1.0, 6.09, 19.03], [3.66, 0.0, 19.05], [6.22, 3.49, 19.05], [3.77, 2.64, 19.08], [0.11, 2.64, 21.2], [7.31, 0.0, 21.22], [2.57, 3.49, 21.22], [2.65, 6.09, 21.24], [3.74, 2.6, 23.36], [6.22, 3.49, 23.39], [3.66, 0.0, 23.39], [-0.98, 6.13, 23.41], [2.7, 6.12, 25.51], [2.62, 3.49, 25.57], [-0.0, 0.03, 25.53], [0.12, 2.64, 25.58], [-1.01, 6.15, 27.69], [3.64, 0.03, 27.64], [-1.07, 3.56, 27.7], [3.81, 2.66, 27.77], [0.24, 2.64, 29.83], [-2.09, 6.92, 30.01], [2.75, 3.58, 29.97], [2.7, 6.16, 29.81], [6.05, 3.75, 52.12], [-0.93, 6.19, 52.75], [0.15, 0.03, 50.57], [0.3, 2.61, 50.49], [-0.94, 3.51, 48.41], [-0.81, 6.11, 48.46], [0.17, 0.01, 46.38], [0.3, 2.6, 46.38], [-0.92, 3.5, 44.32], [-0.79, 6.1, 44.32], [0.17, 0.01, 42.26], [0.3, 2.6, 42.26], [-0.92, 3.5, 40.2], [-0.79, 6.1, 40.2], [0.17, 0.01, 38.13], [0.3, 2.6, 38.13], [-0.92, 3.5, 36.07], [-0.79, 6.09, 36.09], [-2.0, 6.97, 34.01], [0.29, 2.57, 34.0], [-0.97, 3.61, 32.05], [-0.85, 6.13, 31.93], [3.48, 0.26, 52.12], [3.82, 2.7, 52.75], [2.72, 3.52, 50.57], [2.87, 6.1, 50.49], [3.81, 0.02, 48.41], [3.93, 2.62, 48.46], [2.73, 3.5, 46.38], [2.87, 6.1, 46.38], [3.82, 0.01, 44.32], [3.96, 2.6, 44.32], [2.73, 3.5, 42.26], [2.87, 6.1, 42.26], [3.82, 0.01, 40.2], [3.96, 2.6, 40.2], [2.73, 3.5, 38.13], [2.87, 6.1, 38.13], [3.82, 0.01, 36.08], [3.96, 2.6, 36.07], [2.71, 3.51, 34.03], [2.88, 6.09, 34.03], [1.54, 6.96, 32.04], [3.95, 2.58, 31.97]], "relaxed_positions_A": [[2.7, 6.18, 7.73], [2.33, 3.94, 8.9], [6.84, 0.23, 8.86], [0.02, 2.69, 8.28], [-0.86, 6.19, 10.4], [1.83, 6.79, 10.11], [-1.11, 3.61, 10.41], [3.83, 2.53, 10.49], [0.09, 2.65, 12.53], [7.29, 0.0, 12.56], [2.56, 3.46, 12.55], [2.64, 6.07, 12.55], [3.74, 2.6, 14.7], [6.22, 3.49, 14.72], [3.66, 0.0, 14.72], [-0.98, 6.13, 14.74], [2.68, 6.13, 16.86], [2.57, 3.49, 16.89], [7.31, 0.0, 16.89], [0.08, 2.6, 16.91], [-1.0, 6.09, 19.03], [3.66, 0.0, 19.05], [6.22, 3.49, 19.05], [3.77, 2.64, 19.08], [0.11, 2.64, 21.2], [7.31, 0.0, 21.22], [2.57, 3.49, 21.22], [2.65, 6.09, 21.24], [3.74, 2.6, 23.36], [6.22, 3.49, 23.39], [3.66, 0.0, 23.39], [-0.98, 6.13, 23.41], [2.69, 6.13, 25.51], [2.62, 3.49, 25.58], [-0.0, 0.03, 25.53], [0.11, 2.63, 25.59], [-1.02, 6.15, 27.68], [3.64, 0.01, 27.67], [-1.07, 3.55, 27.7], [3.81, 2.66, 27.77], [0.23, 2.65, 29.83], [-2.07, 6.92, 30.01], [2.75, 3.57, 29.97], [2.71, 6.16, 29.83], [6.05, 3.74, 52.13], [-0.93, 6.18, 52.76], [0.15, 0.02, 50.58], [0.3, 2.6, 50.5], [-0.94, 3.5, 48.42], [-0.81, 6.1, 48.48], [0.16, 0.0, 46.39], [0.3, 2.59, 46.39], [-0.92, 3.49, 44.33], [-0.79, 6.08, 44.33], [0.16, 0.0, 42.27], [0.3, 2.59, 42.27], [-0.92, 3.49, 40.21], [-0.79, 6.08, 40.21], [0.16, 0.0, 38.15], [0.3, 2.59, 38.15], [-0.92, 3.49, 36.08], [-0.79, 6.09, 36.1], [-1.99, 6.96, 34.02], [0.29, 2.58, 34.01], [-0.98, 3.61, 32.06], [-0.85, 6.13, 31.93], [3.48, 0.25, 52.13], [3.81, 2.69, 52.76], [2.72, 3.51, 50.58], [2.86, 6.09, 50.5], [3.8, 0.01, 48.42], [3.93, 2.61, 48.48], [2.73, 3.49, 46.39], [2.87, 6.08, 46.39], [3.82, 0.0, 44.33], [3.95, 2.59, 44.33], [2.73, 3.49, 42.27], [2.87, 6.08, 42.27], [3.82, 0.0, 40.21], [3.95, 2.59, 40.21], [2.73, 3.49, 38.15], [2.87, 6.08, 38.15], [3.82, -0.0, 36.09], [3.95, 2.6, 36.08], [2.71, 3.51, 34.04], [2.88, 6.09, 34.04], [1.55, 6.95, 32.04], [3.94, 2.58, 31.97]], "largest_force_eV_per_A": 0.014}, "run_times": ["structure search with the learned potential PET-MAD and D3 (88 atoms): 115 s on 16 vCPUs (Intel Xeon).", "r²SCAN+rVV10 potentials and edges of a bulk crystal in our DFT code, 2 runs (2 to 8 atoms): 7 to 13 s each on 16 vCPUs (AMD EPYC, Intel Xeon).", "HSE06 band edges of a bulk crystal in our DFT code, 2 runs (2 to 8 atoms): 14 to 19 s each on 16 vCPUs (AMD EPYC, Intel Xeon).", "r²SCAN+rVV10 relaxation of a slab in our DFT code, 3 runs (44 to 88 atoms): 37 to 174 s each on 16 vCPUs (AMD EPYC, Intel Xeon).", "r²SCAN+rVV10 single point of a slab in our DFT code, 3 runs (44 to 88 atoms): 31 to 145 s each on 16 vCPUs (AMD EPYC, Intel Xeon)."]}